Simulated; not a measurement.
{"material": "P-3m1 La₂O₃(0001) on F-43m ZnS(111)A", "family": "junctions of semiconductors and insulators", "design": {"substrate": "ZnS", "film": "La2O3", "fit": 1}, "method": "One abrupt interface between two stoichiometric slabs in vacuum, at 0 K, with the film strained to the substrate. Each crystal was relaxed beforehand in r²SCAN+rVV10 in VASP. The learned potential PET-MAD ranked its faces and endings, and with D3 chose the arrangement, and but for a ferromagnet set the film's thinning and inner displacements and each slab's far face, which DFT holds as they are. r²SCAN+rVV10 in our DFT code (PAW, 480 eV, dipole correction) relaxed up to 6 Å on each side of the interface, and the same atoms of each slab alone, for up to three pairs of endings. The values are those of the pair with the highest work of separation less what its two cuts cost in the potential. Band edges are those of the unstrained bulk crystals in HSE06, plus any spin–orbit shift from r²SCAN in VASP, lined up by the atoms' potentials in each slab's middle, and followed to the interface along any field there.", "check_against_measurements": {"summary": "The valence offsets were compared with published measurements on 103 pairs, whatever face was measured, and the conduction offsets on 40, many of them derived from measured gaps. They were 0.91 and 0.93 eV off (root mean square). Half of the valence offsets were within 0.38 eV, but 19 missed by over 1 eV, and the worst by 3.9 eV. Sorted afterwards, those with a face that is said to be made neutral by a partly filled plane, or with a warning of a field, did no better than predicting no change, and those with a gap of over 6 eV were about 1.2 eV off. The work and the dipole are unchecked. About a fifth of the library was added after this comparison: most of its magnets, ordered alloys and semimetals, every crystal of over 24 atoms, and those with Pr, Nd or a noble gas.", "properties": {"valence offset": {"bar": "missed, with a mean error in a change of 0.92 eV, against a bar of 0.35 and 1.76 for predicting no change", "least_change_taken_as_resolved": "0.95 eV"}, "conduction offset": {"bar": "missed, with a mean error in a change of 0.70 eV, against a bar of 0.35 and 1.42 for predicting no change", "least_change_taken_as_resolved": "0.95 eV"}}}, "known_limit": "Our DFT code often warns that a k-mesh, which is shifted off Γ, lacks the crystal's symmetry. For 107 bulk crystals with that warning, the HSE06 gaps were within 0.1 eV of VASP's. Its effect on the slabs is untested.", "warnings": ["ZnS's bare levels, and so the dipole, are those of its partly filled plane, and may be far from a real surface's.", "Nothing tests whether the two crystals would react, or whether this interface could be grown. Other faces, endings or oxygen contents can give very different values."], "caution": "Some of these results are doubtful; see the notes after them.", "substrate": {"formula": "ZnS", "space_group": "F-43m", "lattice_lengths_A": [5.37, 5.37, 5.37], "face": "(111)A", "cells_in_the_ending": 4, "outer_planes_before_relaxing": "S, Zn₄ at 2.3 Å", "hse06_gap_eV": 3.4, "spin_orbit_coupling_included": true, "bare_ionisation_energy_eV": 6.93, "bare_electron_affinity_eV": 3.53}, "film": {"formula": "La2O3", "space_group": "P-3m1", "lattice_lengths_A": [3.924, 3.924, 6.077], "face": "(0001)", "cells_in_the_ending": 1, "outer_planes_before_relaxing": "O, La at 0.7 Å, O at 2.1 Å", "hse06_gap_eV": 5.27, "spin_orbit_coupling_included": true, "bare_ionisation_energy_eV": 6.74, "bare_electron_affinity_eV": 1.47}, "fit": "4 cells of La₂O₃(0001) on 4 of ZnS(111)A, with [1-210] along [10-1], in 50.0 Å² and 124 atoms; the film is strained by −3.2% and −3.2% in the plane and +4.1% along its normal", "values": {"valence_offset_eV": -1.32, "conduction_offset_eV": 0.55, "work_of_separation_J_per_m2": 0.94, "shortest_distance_across_A": 1.99, "interface_dipole_eV": -1.51, "alignment": "straddling (type I), with the lower conduction edge in ZnS and the higher valence edge in ZnS"}, "standard_errors": {}, "definitions": {"valence_offset_eV": "The film's valence edge less the substrate's.", "conduction_offset_eV": "The film's conduction edge less the substrate's.", "work_of_separation_J_per_m2": "The energy to part the interface into two relaxed slabs, with the film still strained.", "shortest_distance_across_A": "The shortest distance between an atom of the substrate and one of the film.", "interface_dipole_eV": "How far joining raises the film's levels against the substrate's, from where a common vacuum level puts them."}, "search": ["the learned potential PET-MAD, with D3's dispersion, relaxed 32 placings, and has a work of separation of 1.06 J/m² for this one", "ZnS(111)A is made neutral by a partly filled outer plane, and ends, before relaxing and in 4 cells of its face, in S, Zn₄ at 2.3 Å", "La₂O₃ ends, before relaxing and in one cell of its face, in O, La at 0.7 Å, O at 2.1 Å"], "other_endings": [], "bonding": "shortest distance across 1.99 Å (O–Zn, the film's atom first); contacts within 1.17 times their covalent radii and 0.7 Å of both atoms' shortest: O–Zn 6.0 per nm² at 1.99 Å, La–S 8.0 per nm² at 2.80–3.65 Å", "structure": {"cell_A": [[7.595, 0.0, 0.0], [-3.798, 6.577, 0.0], [0.0, 0.0, 56.0]], "symbols": "S S S Zn Zn Zn Zn S S S S Zn Zn Zn Zn S S S S Zn Zn Zn Zn S S S S Zn Zn Zn Zn S S S S Zn Zn Zn Zn S S S S Zn Zn Zn Zn S S S S Zn Zn Zn Zn S S S S Zn Zn Zn Zn S O La O La O O La O La O O La O La O O La O La O O La O La O O La O La O O La O La O O La O La O O La O La O O La O La O O La O La O O La O La O", "substrate_atoms": 64, "positions_from_the_learned_potential_A": [[-0.03, 4.41, 6.81], [1.9, 1.06, 6.81], [3.83, 4.41, 6.81], [1.9, 5.04, 7.74], [3.41, 2.42, 7.74], [-1.9, 5.49, 7.68], [0.38, 2.42, 7.74], [1.9, 5.5, 10.01], [3.81, 2.19, 10.01], [-1.9, 5.48, 10.03], [-0.02, 2.18, 10.01], [-3.78, 6.57, 10.79], [-1.9, 3.31, 10.78], [-0.02, 6.57, 10.78], [1.9, 3.29, 10.8], [-0.0, 0.0, 13.11], [-1.9, 3.29, 13.11], [3.8, 0.0, 13.11], [1.9, 3.29, 13.11], [1.9, 1.1, 13.89], [-0.0, 4.38, 13.89], [5.7, 1.1, 13.89], [3.8, 4.38, 13.89], [1.9, 1.1, 16.21], [-0.0, 4.38, 16.21], [5.7, 1.1, 16.21], [3.8, 4.38, 16.21], [3.8, 2.19, 16.99], [1.9, 5.48, 16.99], [-0.0, 2.19, 16.99], [-1.9, 5.48, 16.99], [3.8, 2.19, 19.32], [1.9, 5.48, 19.32], [-0.0, 2.19, 19.32], [-1.9, 5.48, 19.32], [-1.9, 3.29, 20.09], [-0.0, 0.0, 20.09], [1.9, 3.29, 20.09], [3.8, 0.0, 20.09], [-1.9, 3.29, 22.42], [-0.0, 0.0, 22.42], [1.9, 3.29, 22.42], [3.8, 0.0, 22.42], [-0.0, 4.38, 23.19], [1.9, 1.1, 23.19], [3.8, 4.38, 23.19], [5.7, 1.1, 23.19], [-0.02, 4.39, 25.54], [1.9, 1.07, 25.54], [3.82, 4.39, 25.54], [5.7, 1.1, 25.44], [1.9, 5.52, 26.25], [3.83, 2.17, 26.25], [-1.9, 5.48, 26.43], [-0.03, 2.17, 26.25], [1.9, 5.58, 28.55], [3.89, 2.13, 28.55], [-1.9, 5.48, 28.83], [-0.09, 2.13, 28.55], [7.56, 0.02, 29.59], [5.69, 3.24, 29.59], [3.83, 0.01, 29.59], [1.9, 3.28, 28.79], [1.9, 3.29, 30.97], [1.89, 5.47, 49.19], [1.89, 3.28, 48.48], [-0.01, 4.38, 46.9], [1.89, 5.47, 45.34], [1.89, 3.28, 44.62], [1.89, 5.47, 42.85], [1.89, 3.28, 42.14], [-0.01, 4.38, 40.58], [1.89, 5.47, 39.02], [1.89, 3.28, 38.31], [1.89, 5.49, 36.45], [1.89, 3.28, 35.83], [-0.35, 4.57, 34.13], [1.9, 5.48, 32.71], [1.89, 3.29, 33.58], [-0.01, 2.18, 49.19], [3.79, 6.57, 48.48], [5.69, 1.09, 46.9], [-0.01, 2.18, 45.34], [3.79, 6.57, 44.62], [-0.01, 2.18, 42.85], [3.79, 6.57, 42.14], [5.69, 1.09, 40.58], [-0.01, 2.18, 39.02], [3.79, 6.57, 38.31], [-0.02, 2.17, 36.45], [-3.75, 6.54, 35.77], [5.7, 1.09, 34.03], [-0.0, 2.2, 32.71], [7.51, 0.05, 31.58], [-1.9, 5.47, 49.19], [5.69, 3.28, 48.48], [3.79, 4.38, 46.9], [-1.91, 5.47, 45.34], [5.69, 3.28, 44.62], [-1.9, 5.47, 42.85], [5.69, 3.28, 42.14], [3.79, 4.38, 40.58], [-1.91, 5.47, 39.02], [5.69, 3.28, 38.31], [-1.9, 5.47, 36.62], [-1.9, 3.34, 35.77], [4.14, 4.58, 34.12], [-1.9, 5.48, 32.54], [5.7, 3.19, 31.58], [3.79, 2.18, 49.19], [-0.01, 6.57, 48.48], [1.89, 1.09, 46.9], [3.79, 2.18, 45.34], [-0.01, 6.57, 44.62], [3.79, 2.18, 42.85], [-0.01, 6.57, 42.14], [1.89, 1.09, 40.58], [3.79, 2.18, 39.02], [-0.01, 6.57, 38.31], [3.81, 2.17, 36.45], [-0.06, 6.53, 35.77], [1.9, 0.7, 34.13], [3.79, 2.19, 32.72], [3.88, 0.04, 31.58]], "relaxed_positions_A": [[-0.03, 4.41, 6.81], [1.9, 1.06, 6.81], [3.83, 4.41, 6.81], [1.9, 5.04, 7.74], [3.41, 2.42, 7.74], [-1.9, 5.49, 7.68], [0.38, 2.42, 7.74], [1.9, 5.5, 10.01], [3.81, 2.19, 10.01], [-1.9, 5.48, 10.03], [-0.02, 2.18, 10.01], [-3.78, 6.57, 10.79], [-1.9, 3.31, 10.78], [-0.02, 6.57, 10.78], [1.9, 3.29, 10.8], [0.0, 0.0, 13.11], [-1.9, 3.29, 13.11], [3.8, 0.0, 13.11], [1.9, 3.29, 13.11], [1.9, 1.1, 13.89], [0.0, 4.38, 13.89], [5.7, 1.1, 13.89], [3.8, 4.38, 13.89], [1.9, 1.1, 16.21], [0.0, 4.38, 16.21], [5.7, 1.1, 16.21], [3.8, 4.38, 16.21], [3.8, 2.19, 16.99], [1.9, 5.48, 16.99], [0.0, 2.19, 16.99], [-1.9, 5.48, 16.99], [3.8, 2.19, 19.32], [1.9, 5.48, 19.32], [0.0, 2.19, 19.32], [-1.9, 5.48, 19.32], [-1.9, 3.29, 20.09], [0.0, 0.0, 20.09], [1.9, 3.29, 20.09], [3.8, 0.0, 20.09], [-1.9, 3.29, 22.42], [0.0, 0.0, 22.42], [1.9, 3.29, 22.42], [3.8, 0.0, 22.42], [0.0, 4.38, 23.19], [1.9, 1.1, 23.19], [3.8, 4.38, 23.19], [5.7, 1.1, 23.19], [-0.02, 4.39, 25.55], [1.9, 1.07, 25.55], [3.82, 4.39, 25.55], [5.7, 1.09, 25.45], [1.9, 5.52, 26.25], [3.83, 2.17, 26.25], [-1.9, 5.48, 26.44], [-0.03, 2.17, 26.25], [1.9, 5.59, 28.55], [3.9, 2.13, 28.55], [-1.9, 5.48, 28.85], [-0.1, 2.13, 28.55], [7.56, 0.02, 29.59], [5.7, 3.24, 29.59], [3.83, 0.02, 29.59], [1.9, 3.28, 28.78], [1.9, 3.28, 30.97], [1.9, 5.47, 49.22], [1.9, 3.28, 48.51], [-0.01, 4.39, 46.92], [1.89, 5.47, 45.37], [1.89, 3.28, 44.64], [1.9, 5.47, 42.88], [1.9, 3.28, 42.16], [-0.0, 4.38, 40.6], [1.89, 5.47, 39.04], [1.9, 3.28, 38.33], [1.9, 5.49, 36.44], [1.89, 3.28, 35.84], [-0.35, 4.57, 34.12], [1.9, 5.47, 32.72], [1.9, 3.29, 33.59], [-0.0, 2.18, 49.22], [3.79, 6.57, 48.51], [5.69, 1.1, 46.92], [-0.0, 2.18, 45.37], [3.79, 6.57, 44.64], [-0.0, 2.19, 42.88], [3.79, 6.57, 42.16], [5.69, 1.09, 40.6], [-0.0, 2.18, 39.04], [3.79, 6.57, 38.33], [-0.02, 2.18, 36.44], [-3.75, 6.54, 35.77], [5.7, 1.09, 34.06], [0.0, 2.19, 32.72], [7.5, 0.05, 31.58], [-1.9, 5.47, 49.22], [5.69, 3.28, 48.51], [3.79, 4.39, 46.92], [-1.9, 5.47, 45.37], [5.69, 3.28, 44.64], [-1.9, 5.47, 42.88], [5.69, 3.28, 42.16], [3.79, 4.38, 40.6], [-1.9, 5.47, 39.04], [5.69, 3.28, 38.33], [-1.9, 5.47, 36.63], [-1.9, 3.35, 35.77], [4.14, 4.58, 34.12], [-1.9, 5.48, 32.5], [5.69, 3.18, 31.58], [3.79, 2.18, 49.22], [-0.0, 6.57, 48.51], [1.89, 1.1, 46.92], [3.79, 2.18, 45.37], [-0.0, 6.57, 44.64], [3.79, 2.19, 42.88], [-0.0, 6.57, 42.16], [1.9, 1.09, 40.6], [3.79, 2.18, 39.04], [-0.0, 6.57, 38.33], [3.81, 2.18, 36.44], [-0.06, 6.54, 35.77], [1.9, 0.7, 34.12], [3.79, 2.19, 32.73], [3.88, 0.05, 31.58]], "largest_force_eV_per_A": 0.049}, "notes_on_the_results": {"warnings": ["In the slab of La₂O₃, the elements' potentials have shifted from the bulk's by amounts that differ by 0.32 eV, and their mean places its edges.", "The interface has rearranged, moving an atom of O in La₂O₃ by 1.6 Å. The work includes that, and another search could end elsewhere."]}, "run_times": ["structure search with the learned potential PET-MAD and D3 (124 atoms): 182 s on 16 vCPUs (AMD EPYC).", "r²SCAN+rVV10 potentials and edges of a bulk crystal in our DFT code, 2 runs (2 to 5 atoms): 4 to 6 s each on 16 vCPUs (AMD EPYC).", "HSE06 band edges of a bulk crystal in our DFT code, 2 runs (2 to 5 atoms): 7 to 9 s each on 16 vCPUs (AMD EPYC, Intel Xeon).", "r²SCAN+rVV10 relaxation of a slab in our DFT code, 3 runs (60 to 124 atoms): 92 to 406 s each on 16 vCPUs (AMD EPYC, Intel Xeon).", "r²SCAN+rVV10 single point of a slab in our DFT code, 3 runs (60 to 124 atoms): 40 to 272 s each on 16 vCPUs (AMD EPYC, Intel Xeon)."]}